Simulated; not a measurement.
{"material": "Fm-3m Au(111) on Pa-3 MgTe₂(100)", "family": "metals on semiconductors and insulators", "design": {"substrate": "MgTe2", "film": "Au", "fit": 1}, "method": "One abrupt interface between two stoichiometric slabs in vacuum, at 0 K, with the film strained to the substrate. Indices are on the axes of each space group's standard setting. Each crystal was relaxed beforehand in r²SCAN+rVV10 in VASP. The learned potential PET-MAD ranked its faces and endings, and with D3 chose the arrangement, and but for magnetic metals and some other magnets set the film's thinning and inner displacements and each slab's far face, which DFT holds as they are. r²SCAN+rVV10 in our DFT code (PAW, 480 eV, dipole correction) relaxed up to 6 Å on each side of the interface, and the same atoms of each slab alone, for up to three pairs of endings. The values are those of the pair with the highest work of separation less the cost of its two cuts, which is the potential's less what the bare slabs gain in DFT. Band edges are those of the unstrained bulk crystals in HSE06, plus any spin–orbit shift from r²SCAN in VASP, lined up by the atoms' potentials in each slab's middle, and followed to the interface along any field there.", "check_against_measurements": {"summary": "The barriers were compared with published measurements on 249 pairs, whatever face was measured and with a pair's two barriers related by its measured gap, and were 0.45 eV off for electrons and 0.53 for holes (root mean square), with the largest misses on wide gaps. Their differences between two substrates under one metal beat predicting none, though for electrons only narrowly without the gaps of over 5 eV, but those between two metals on one substrate didn't: they were 0.44 eV off against 0.38, though 70% of those measured at 0.2 eV or more had the right sign. The works were compared with those of 62 pairs, mostly from liquid drops on ceramics or glass and then raised by 28% (the median by which the solid metals' calculated surface energies exceed their liquids' measured surface tensions), and were 0.76 J/m² too high on average, most of all on nitrides, SiC and diamond, and their differences were worse than predicting none (1.04 against 0.54 J/m²). The dipole is unchecked. Where two metals' barriers were calculated to differ by 0.65 eV or more, the measured difference was typically a third of that, so a ranking of metals is the calculation's, and may not hold in real contacts. The 25 electron barriers that were calculated at 0.6 eV or less, with 1.5 eV or more for holes, were 0.5 eV too low on average. About a fifth of the library was added after this comparison: most of its magnets, ordered alloys and semimetals, every crystal of over 24 atoms, and those with Pr, Nd or a noble gas. Eleven electron barriers with those metals, seven of them Cr's, were then 0.77 eV off, or 0.43 without Cr on BN, which was 2.2 eV too low. Three more were stopped unfinished.", "properties": {"electron barrier": {"bar": "missed, with an error in a change of substrate of 0.63 eV, against a bar of 0.40 and 1.31 for predicting no change", "least_change_taken_as_resolved": "0.65 eV"}, "hole barrier": {"bar": "missed, with an error in a change of substrate of 0.80 eV, against a bar of 0.40 and 1.71 for predicting no change", "least_change_taken_as_resolved": "0.8 eV"}}, "failed": {"a barrier's change between two metals on one substrate": "an error of 0.44 eV, against a bar of 0.40 and 0.38 for predicting no change", "work of separation": "an error in a change of 1.04 J/m², against a bar of 0.45 and 0.54 for predicting no change"}}, "warnings": ["Nothing tests how far the two crystals would react in time, or whether this interface could be grown. Other faces, endings or oxygen contents can give very different values."], "caution": "Some of these results are doubtful; see the notes after them.", "substrate": {"formula": "MgTe2", "space_group": "Pa-3", "lattice_lengths_A": [7.043, 7.043, 7.043], "face": "(100)", "cells_in_the_ending": 1, "outer_planes_before_relaxing": "Te₂, Mg₂ at 0.8 Å, Te₂ at 1.6 Å", "on_the_relaxed_bare_face": "each element's outermost atom lies at a depth of 0.0 Å for Te and 1.1 Å for Mg", "hse06_gap_eV": 1.74, "r2scan_rvv10_gap_without_spin_orbit_coupling_eV": 1.33, "spin_orbit_coupling_included": true, "bare_ionisation_energy_eV": 5.52, "bare_electron_affinity_eV": 3.77}, "film": {"formula": "Au", "space_group": "Fm-3m", "lattice_lengths_A": [4.112, 4.112, 4.112], "face": "(111)", "cells_in_the_ending": 1, "outer_planes_before_relaxing": "Au, Au at 2.4 Å", "note": "The lattice lengths are the unstrained crystal's, and the bare levels the strained film's.", "bare_work_function_eV": 5.22}, "fit": "20 cells of Au(111) on 3 of MgTe₂(100), with [1-21] along [011], in 148.8 Å² and 226 atoms; the film is strained by +2.8% and −1.1% in the plane and −1.1% along its normal", "values": {"electron_barrier_eV": 1.02, "hole_barrier_eV": 0.72, "work_of_separation_J_per_m2": 0.91, "shortest_distance_across_A": 2.66, "interface_dipole_eV": 0.43}, "standard_errors": {}, "definitions": {"electron_barrier_eV": "The substrate's conduction edge less the Fermi level.", "hole_barrier_eV": "The Fermi level less the substrate's valence edge.", "work_of_separation_J_per_m2": "The energy to part the interface into two relaxed slabs, with the film still strained.", "shortest_distance_across_A": "The shortest distance between an atom of the substrate and one of the film.", "interface_dipole_eV": "How far joining raises the film's levels against the substrate's, from where a common vacuum level puts them."}, "search": ["the learned potential PET-MAD, with D3's dispersion, relaxed 32 placings, and has a work of separation of 0.90 J/m² for this one", "MgTe₂ ends, before relaxing and in one cell of its face, in Te₂, Mg₂ at 0.8 Å, Te₂ at 1.6 Å"], "other_endings": [], "bonding": "shortest distance across 2.66 Å (Au–Te, the film's atom first); contacts within 1.17 times their covalent radii and 0.7 Å of both atoms' shortest: Au–Te 8.1 per nm² at 2.66–3.17 Å, Au–Mg 8.7 per nm² at 2.81–3.23 Å", "structure": {"cell_A": [[7.043, 7.043, 0.0], [-14.086, 7.043, 0.0], [0.0, 0.0, 48.0]], "symbols": "Te Te Mg Mg Te Te Te Te Mg Mg Te Te Te Te Mg Mg Te Te Te Te Mg Mg Te Te Te Te Mg Mg Te Te Te Te Mg Mg Te Te Te Te Mg Mg Te Te Te Te Mg Mg Te Te Te Te Mg Mg Te Te Te Te Mg Mg Te Te Te Te Mg Mg Te Te Te Te Mg Mg Te Te Te Te Mg Mg Te Te Te Te Mg Mg Te Te Te Te Mg Mg Te Te Te Te Mg Mg Te Te Te Te Mg Mg Te Te Te Te Mg Mg Te Te Te Te Mg Mg Te Te Te Te Mg Mg Te Te Te Te Mg Mg Te Te Au Au Au Au Au Au Au Au Au Au Au Au Au Au Au Au Au Au Au Au Au Au Au Au Au Au Au Au Au Au Au Au Au Au Au Au Au Au Au Au Au Au Au Au Au Au Au Au Au Au Au Au Au Au Au Au Au Au Au Au Au Au Au Au Au Au Au Au Au Au Au Au Au Au Au Au Au Au Au Au Au Au Au Au Au Au Au Au Au Au Au Au Au Au Au Au Au Au Au Au", "substrate_atoms": 126, "positions_from_the_learned_potential_A": [[-9.73, 6.11, 6.83], [-0.82, 9.63, 6.83], [-7.18, 7.02, 7.91], [-3.38, 10.53, 7.91], [-4.32, 7.76, 8.36], [-6.24, 11.29, 8.36], [-2.7, 11.39, 10.5], [-0.83, 7.88, 10.5], [-7.0, 10.59, 11.18], [-3.57, 7.07, 11.18], [-4.32, 9.77, 12.02], [-6.25, 13.29, 12.02], [-9.77, 6.25, 13.95], [-0.8, 9.77, 13.95], [-7.04, 7.04, 14.74], [-3.52, 10.56, 14.74], [-4.32, 7.84, 15.54], [-6.25, 11.36, 15.54], [-2.72, 11.36, 17.47], [-0.8, 7.84, 17.47], [-7.04, 10.56, 18.27], [-3.52, 7.04, 18.27], [-4.32, 9.77, 19.06], [-6.25, 13.29, 19.06], [-9.77, 6.25, 20.99], [-0.8, 9.77, 20.99], [-7.04, 7.04, 21.79], [-3.52, 10.56, 21.79], [-4.32, 7.84, 22.58], [-6.25, 11.36, 22.58], [-2.72, 11.36, 24.51], [-0.8, 7.84, 24.51], [-7.02, 10.58, 25.28], [-3.55, 7.04, 25.27], [-4.3, 9.74, 26.13], [-6.28, 13.3, 26.16], [-9.75, 6.12, 27.91], [-0.83, 9.7, 28.01], [-7.42, 7.12, 29.11], [-3.37, 10.52, 29.0], [-4.59, 7.77, 29.42], [-6.09, 11.48, 29.24], [4.35, 6.11, 6.83], [-7.87, 9.63, 6.83], [6.91, 7.02, 7.91], [-10.43, 10.53, 7.91], [-11.36, 7.76, 8.36], [0.8, 4.24, 8.36], [4.34, 4.35, 10.5], [-7.87, 7.88, 10.5], [0.04, 3.55, 11.18], [-10.61, 7.07, 11.18], [2.72, 2.72, 12.02], [0.8, 6.25, 12.02], [4.32, 6.25, 13.95], [-7.84, 9.77, 13.95], [0.0, 0.0, 14.74], [3.52, 3.52, 14.74], [-11.36, 7.84, 15.54], [0.8, 4.32, 15.54], [4.32, 4.32, 17.47], [-7.84, 7.84, 17.47], [-0.0, 3.52, 18.27], [-10.56, 7.04, 18.27], [2.72, 2.72, 19.06], [0.8, 6.25, 19.06], [4.32, 6.25, 20.99], [-7.84, 9.77, 20.99], [0.0, 0.0, 21.79], [3.52, 3.52, 21.79], [-11.36, 7.84, 22.58], [0.8, 4.32, 22.58], [4.32, 4.32, 24.51], [-7.84, 7.84, 24.51], [0.04, 3.52, 25.28], [-10.6, 7.05, 25.27], [-11.32, 9.77, 26.16], [0.75, 6.26, 26.17], [4.4, 6.25, 27.97], [-7.89, 9.76, 27.99], [-0.14, 0.1, 29.15], [-10.31, 10.72, 29.17], [-11.34, 7.91, 29.4], [0.98, 4.46, 29.26], [-2.69, 6.11, 6.83], [-0.82, 2.59, 6.83], [-0.14, 7.02, 7.91], [-3.38, 3.49, 7.91], [2.73, 7.76, 8.36], [-6.24, 4.24, 8.36], [-2.7, 4.35, 10.5], [-0.83, 0.83, 10.5], [-7.0, 3.55, 11.18], [3.48, 7.07, 11.18], [-4.32, 2.72, 12.02], [-6.25, 6.25, 12.02], [-2.72, 6.25, 13.95], [-0.8, 2.72, 13.95], [-0.0, 7.04, 14.74], [-3.52, 3.52, 14.74], [2.72, 7.84, 15.54], [-6.25, 4.32, 15.54], [-2.72, 4.32, 17.47], [-0.8, 0.8, 17.47], [-7.04, 3.52, 18.27], [3.52, 7.04, 18.27], [-4.32, 2.72, 19.06], [-6.25, 6.25, 19.06], [-2.72, 6.25, 20.99], [-0.8, 2.72, 20.99], [-0.0, 7.04, 21.79], [-3.52, 3.52, 21.79], [2.72, 7.84, 22.58], [-6.25, 4.32, 22.58], [-2.72, 4.32, 24.51], [-0.8, 0.8, 24.51], [-7.02, 3.53, 25.28], [3.5, 7.04, 25.28], [-4.28, 2.74, 26.16], [-6.28, 6.25, 26.16], [-2.69, 6.23, 27.97], [-0.76, 2.67, 28.02], [-0.22, 7.12, 29.08], [-3.31, 3.61, 28.93], [2.65, 7.94, 29.36], [-6.17, 4.4, 29.38], [0.13, 0.3, 41.17], [5.99, 6.15, 38.77], [5.51, 7.79, 36.43], [0.1, 0.22, 34.08], [5.92, 6.09, 31.66], [-1.98, 2.41, 41.17], [3.88, 8.27, 38.77], [-3.65, 2.86, 36.43], [-2.03, 2.36, 34.07], [3.89, 8.19, 31.76], [0.83, 3.11, 41.17], [-0.35, 1.93, 38.77], [-0.83, 3.56, 36.43], [0.77, 3.04, 34.12], [-0.4, 1.79, 31.65], [3.65, 3.82, 41.17], [2.47, 2.63, 38.77], [1.99, 4.27, 36.43], [3.61, 3.77, 34.12], [2.4, 2.62, 31.79], [-6.91, 3.82, 41.17], [-1.05, 9.68, 38.77], [-1.53, 11.31, 36.43], [-6.97, 3.79, 34.08], [-1.09, 9.59, 31.68], [-4.1, 4.52, 41.17], [-5.28, 3.34, 38.77], [-5.76, 4.97, 36.43], [-4.14, 4.49, 34.07], [-5.32, 3.26, 31.76], [-1.28, 5.23, 41.17], [-2.46, 4.04, 38.77], [-2.94, 5.68, 36.43], [-1.32, 5.17, 34.09], [-2.52, 3.97, 31.62], [1.54, 5.93, 41.17], [0.35, 4.75, 38.77], [-0.13, 6.38, 36.43], [1.5, 5.9, 34.07], [0.23, 4.62, 31.82], [4.35, 6.63, 41.17], [3.17, 5.45, 38.77], [2.69, 7.09, 36.43], [4.32, 6.59, 34.1], [3.19, 5.35, 31.69], [-9.03, 5.93, 41.17], [-3.17, 11.79, 38.77], [-10.69, 6.38, 36.43], [-9.06, 5.9, 34.03], [-3.19, 11.7, 31.61], [-6.21, 6.63, 41.17], [-7.39, 5.45, 38.77], [-7.87, 7.09, 36.43], [-6.24, 6.59, 34.05], [-7.52, 5.43, 31.65], [-3.39, 7.34, 41.17], [-4.58, 6.15, 38.77], [-5.06, 7.79, 36.43], [-3.41, 7.29, 34.1], [-4.5, 6.08, 31.73], [-0.58, 8.04, 41.17], [-1.76, 6.86, 38.77], [-2.24, 8.49, 36.43], [-0.61, 8.0, 34.08], [-1.73, 6.77, 31.64], [2.24, 8.75, 41.17], [1.06, 7.56, 38.77], [0.58, 9.2, 36.43], [2.2, 8.72, 34.07], [0.95, 7.5, 31.69], [-11.14, 8.04, 41.17], [-12.32, 6.86, 38.77], [1.28, 1.45, 36.43], [-11.17, 7.98, 34.09], [-12.41, 6.77, 31.74], [-8.32, 8.75, 41.17], [-9.51, 7.56, 38.77], [-9.99, 9.2, 36.43], [-8.37, 8.7, 34.06], [-9.55, 7.49, 31.61], [-5.51, 9.45, 41.17], [-6.69, 8.27, 38.77], [-7.17, 9.9, 36.43], [-5.55, 9.38, 34.09], [-6.83, 8.22, 31.66], [-2.69, 10.16, 41.17], [-3.87, 8.97, 38.77], [-4.35, 10.61, 36.43], [-2.73, 10.12, 34.08], [-3.82, 8.97, 31.76], [-7.62, 11.56, 41.17], [-8.8, 10.38, 38.77], [4.81, 4.97, 36.43], [-7.67, 11.51, 34.1], [-8.9, 10.34, 31.66], [-4.8, 12.27, 41.17], [-5.98, 11.08, 38.77], [-6.46, 12.72, 36.43], [-4.82, 12.22, 34.07], [-6.08, 10.95, 31.84]], "relaxed_positions_A": [[-9.73, 6.11, 6.83], [-0.82, 9.63, 6.83], [-7.18, 7.02, 7.91], [-3.38, 10.53, 7.91], [-4.32, 7.76, 8.36], [-6.24, 11.29, 8.36], [-2.7, 11.39, 10.5], [-0.83, 7.88, 10.5], [-7.0, 10.59, 11.18], [-3.57, 7.07, 11.18], [-4.32, 9.77, 12.02], [-6.25, 13.29, 12.02], [-9.77, 6.25, 13.95], [-0.8, 9.77, 13.95], [-7.04, 7.04, 14.74], [-3.52, 10.56, 14.74], [-4.32, 7.84, 15.54], [-6.25, 11.36, 15.54], [-2.72, 11.36, 17.47], [-0.8, 7.84, 17.47], [-7.04, 10.56, 18.27], [-3.52, 7.04, 18.27], [-4.32, 9.77, 19.06], [-6.25, 13.29, 19.06], [-9.77, 6.25, 20.99], [-0.8, 9.77, 20.99], [-7.04, 7.04, 21.79], [-3.52, 10.56, 21.79], [-4.32, 7.84, 22.58], [-6.25, 11.36, 22.58], [-2.72, 11.36, 24.51], [-0.8, 7.84, 24.51], [-7.02, 10.57, 25.28], [-3.55, 7.03, 25.28], [-4.29, 9.75, 26.15], [-6.3, 13.31, 26.17], [-9.76, 6.11, 27.94], [-0.86, 9.69, 28.05], [-7.47, 7.15, 29.19], [-3.38, 10.53, 29.1], [-4.61, 7.7, 29.55], [-6.13, 11.46, 29.25], [4.35, 6.11, 6.83], [-7.87, 9.63, 6.83], [6.91, 7.02, 7.91], [-10.43, 10.53, 7.91], [-11.36, 7.76, 8.36], [0.8, 4.24, 8.36], [4.34, 4.35, 10.5], [-7.87, 7.88, 10.5], [0.04, 3.55, 11.18], [-10.61, 7.07, 11.18], [2.72, 2.72, 12.02], [0.8, 6.25, 12.02], [4.32, 6.25, 13.95], [-7.84, 9.77, 13.95], [0.0, 0.0, 14.74], [3.52, 3.52, 14.74], [-11.36, 7.84, 15.54], [0.8, 4.32, 15.54], [4.32, 4.32, 17.47], [-7.84, 7.84, 17.47], [0.0, 3.52, 18.27], [-10.56, 7.04, 18.27], [2.72, 2.72, 19.06], [0.8, 6.25, 19.06], [4.32, 6.25, 20.99], [-7.84, 9.77, 20.99], [0.0, 0.0, 21.79], [3.52, 3.52, 21.79], [-11.36, 7.84, 22.58], [0.8, 4.32, 22.58], [4.32, 4.32, 24.51], [-7.84, 7.84, 24.51], [0.04, 3.51, 25.28], [-10.6, 7.05, 25.28], [-11.31, 9.77, 26.16], [0.74, 6.26, 26.17], [4.38, 6.25, 28.0], [-7.92, 9.76, 28.0], [-0.18, 0.09, 29.2], [-10.33, 10.73, 29.23], [-11.36, 7.87, 29.47], [0.94, 4.47, 29.25], [-2.69, 6.11, 6.83], [-0.82, 2.59, 6.83], [-0.14, 7.02, 7.91], [-3.38, 3.49, 7.91], [2.73, 7.76, 8.36], [-6.24, 4.24, 8.36], [-2.7, 4.35, 10.5], [-0.83, 0.83, 10.5], [-7.0, 3.55, 11.18], [3.48, 7.07, 11.18], [-4.32, 2.72, 12.02], [-6.25, 6.25, 12.02], [-2.72, 6.25, 13.95], [-0.8, 2.72, 13.95], [0.0, 7.04, 14.74], [-3.52, 3.52, 14.74], [2.72, 7.84, 15.54], [-6.25, 4.32, 15.54], [-2.72, 4.32, 17.47], [-0.8, 0.8, 17.47], [-7.04, 3.52, 18.27], [3.52, 7.04, 18.27], [-4.32, 2.72, 19.06], [-6.25, 6.25, 19.06], [-2.72, 6.25, 20.99], [-0.8, 2.72, 20.99], [0.0, 7.04, 21.79], [-3.52, 3.52, 21.79], [2.72, 7.84, 22.58], [-6.25, 4.32, 22.58], [-2.72, 4.32, 24.51], [-0.8, 0.8, 24.51], [-7.02, 3.52, 25.29], [3.49, 7.04, 25.28], [-4.28, 2.74, 26.16], [-6.3, 6.26, 26.17], [-2.69, 6.22, 27.99], [-0.78, 2.66, 28.04], [-0.27, 7.12, 29.15], [-3.31, 3.62, 28.99], [2.63, 7.95, 29.39], [-6.2, 4.39, 29.42], [0.17, 0.29, 41.18], [6.03, 6.15, 38.78], [5.55, 7.78, 36.44], [0.12, 0.22, 34.13], [5.95, 6.12, 31.71], [-1.95, 2.4, 41.18], [3.91, 8.26, 38.78], [-3.61, 2.85, 36.44], [-2.01, 2.37, 34.1], [3.9, 8.18, 31.79], [0.87, 3.11, 41.18], [-0.31, 1.92, 38.78], [-0.79, 3.56, 36.44], [0.8, 3.04, 34.14], [-0.38, 1.8, 31.7], [3.69, 3.81, 41.18], [2.51, 2.63, 38.78], [2.03, 4.26, 36.44], [3.63, 3.77, 34.16], [2.42, 2.65, 31.82], [-6.88, 3.81, 41.18], [-1.02, 9.67, 38.78], [-1.5, 11.31, 36.44], [-6.95, 3.81, 34.1], [-1.06, 9.6, 31.73], [-4.06, 4.52, 41.18], [-5.24, 3.33, 38.78], [-5.72, 4.97, 36.44], [-4.1, 4.5, 34.11], [-5.29, 3.31, 31.8], [-1.24, 5.22, 41.18], [-2.42, 4.03, 38.78], [-2.9, 5.67, 36.44], [-1.29, 5.18, 34.12], [-2.49, 3.94, 31.67], [1.57, 5.92, 41.18], [0.39, 4.74, 38.78], [-0.09, 6.37, 36.44], [1.53, 5.9, 34.1], [0.27, 4.61, 31.84], [4.39, 6.63, 41.18], [3.21, 5.44, 38.78], [2.73, 7.08, 36.44], [4.34, 6.59, 34.14], [3.22, 5.36, 31.77], [-8.99, 5.92, 41.18], [-3.13, 11.78, 38.78], [-10.65, 6.37, 36.44], [-9.03, 5.91, 34.09], [-3.17, 11.7, 31.69], [-6.17, 6.63, 41.18], [-7.36, 5.44, 38.78], [-7.83, 7.08, 36.44], [-6.2, 6.59, 34.08], [-7.5, 5.46, 31.69], [-3.36, 7.33, 41.18], [-4.54, 6.15, 38.78], [-5.02, 7.78, 36.44], [-3.37, 7.32, 34.13], [-4.42, 6.08, 31.8], [-0.54, 8.04, 41.18], [-1.72, 6.85, 38.78], [-2.2, 8.49, 36.44], [-0.57, 8.01, 34.12], [-1.67, 6.78, 31.69], [2.28, 8.74, 41.18], [1.1, 7.56, 38.78], [0.62, 9.19, 36.44], [2.22, 8.73, 34.1], [0.99, 7.52, 31.73], [-11.1, 8.04, 41.18], [-12.29, 6.85, 38.78], [1.32, 1.44, 36.44], [-11.14, 8.0, 34.12], [-12.4, 6.78, 31.81], [-8.29, 8.74, 41.18], [-9.47, 7.56, 38.78], [-9.95, 9.19, 36.44], [-8.35, 8.71, 34.1], [-9.56, 7.46, 31.68], [-5.47, 9.45, 41.18], [-6.65, 8.26, 38.78], [-7.13, 9.9, 36.44], [-5.53, 9.37, 34.1], [-6.87, 8.25, 31.7], [-2.65, 10.15, 41.18], [-3.83, 8.96, 38.78], [-4.31, 10.6, 36.44], [-2.69, 10.13, 34.13], [-3.8, 9.02, 31.79], [-7.58, 11.56, 41.18], [-8.76, 10.37, 38.78], [4.84, 4.97, 36.44], [-7.65, 11.52, 34.14], [-8.91, 10.36, 31.69], [-4.76, 12.26, 41.18], [-5.95, 11.08, 38.78], [-6.43, 12.71, 36.44], [-4.8, 12.22, 34.11], [-6.08, 10.97, 31.87]], "largest_force_eV_per_A": 0.048}, "notes_on_the_results": {"known_limit": "Against measurements of liquid metals on crystals with a gap, this method's works of separation did worse than predicting no change. They are those of ideal, clean faces, and can be many times the measured ones, above all on diamond, SiC and nitrides. "}, "run_times": ["structure search with the learned potential PET-MAD and D3 (226 atoms): 222 s on 16 vCPUs (Intel Xeon).", "r²SCAN+rVV10 potentials and edges of a bulk crystal in our DFT code (12 atoms): 6 s on 16 vCPUs (AMD EPYC).", "HSE06 band edges of a bulk crystal in our DFT code (12 atoms): 18 s on 16 vCPUs (AMD EPYC).", "r²SCAN+rVV10 relaxation of a slab in our DFT code, 3 runs (100 to 226 atoms): 178 to 1,461 s each on 16 vCPUs (AMD EPYC).", "r²SCAN+rVV10 single point of a slab in our DFT code (226 atoms): 347 s on 60 vCPUs (AMD EPYC).", "r²SCAN+rVV10 single point of a slab in our DFT code, 2 runs (100 to 126 atoms): 112 to 151 s each on 16 vCPUs (AMD EPYC)."]}